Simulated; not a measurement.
{"material": "P6₃/mmc CuS(0001) on I4₁/a CaWO₄(112)", "family": "metals on semiconductors and insulators", "design": {"substrate": "CaWO4", "film": "CuS", "fit": 1}, "method": "One abrupt interface between two stoichiometric slabs in vacuum, at 0 K, with the film strained to the substrate. Indices are on the axes of each space group's standard setting. Each crystal was relaxed beforehand in r²SCAN+rVV10 in VASP. The learned potential PET-MAD ranked its faces and endings, and with D3 chose the arrangement, and but for magnetic metals and some other magnets set the film's thinning and inner displacements and each slab's far face, which DFT holds as they are. r²SCAN+rVV10 in our DFT code (PAW, 480 eV, dipole correction) relaxed up to 6 Å on each side of the interface, and the same atoms of each slab alone, for up to three pairs of endings. The values are those of the pair whose joined cell has the lowest energy in that DFT, once their unlike far faces are allowed for. The joined cells have the same atoms, and what one far face costs more than another is taken from single points of the same method, on slabs as wide as one repeat of the ending, which have those far faces, as the potential relaxed them, under the same top. Band edges are those of the unstrained bulk crystals in HSE06, plus any spin–orbit shift, lined up by the atoms' potentials in each slab's middle, and followed to the interface along any field there. The spin–orbit shifts of CaWO₄ are from r²SCAN in VASP.", "check_against_measurements": {"summary": "The barriers were compared with published measurements on 249 pairs, whatever face was measured and with a pair's two barriers related by its measured gap, and were 0.45 eV off for electrons and 0.53 for holes (root mean square), with the largest misses on wide gaps. Their differences between two substrates under one metal beat predicting none, though for electrons only narrowly without the gaps of over 5 eV, but those between two metals on one substrate didn't: they were 0.44 eV off against 0.38, though 70% of those measured at 0.2 eV or more had the right sign. The works were compared with those of 62 pairs, mostly from liquid drops on ceramics or glass and then raised by 28% (the median by which the solid metals' calculated surface energies exceed their liquids' measured surface tensions), and were 0.76 J/m² too high on average, most of all on nitrides, SiC and diamond, and their differences were worse than predicting none (1.04 against 0.54 J/m²). The dipole is unchecked. Where two metals' barriers were calculated to differ by 0.65 eV or more, the measured difference was typically a third of that, so a ranking of metals is the calculation's, and may not hold in real contacts. The 25 electron barriers that were calculated at 0.6 eV or less, with 1.5 eV or more for holes, were 0.5 eV too low on average. About a fifth of the library was added after this comparison: most of its magnets, ordered alloys and semimetals, every crystal of over 24 atoms, and those with Pr, Nd or a noble gas. Eleven electron barriers with those metals, seven of them Cr's, were then 0.77 eV off, or 0.43 without Cr on BN, which was 2.2 eV too low. Three more were stopped unfinished.", "properties": {"electron barrier": {"bar": "missed, with an error in a change of substrate of 0.63 eV, against a bar of 0.40 and 1.31 for predicting no change", "least_change_taken_as_resolved": "0.65 eV"}, "hole barrier": {"bar": "missed, with an error in a change of substrate of 0.80 eV, against a bar of 0.40 and 1.71 for predicting no change", "least_change_taken_as_resolved": "0.8 eV"}}, "failed": {"a barrier's change between two metals on one substrate": "an error of 0.44 eV, against a bar of 0.40 and 0.38 for predicting no change", "work of separation": "an error in a change of 1.04 J/m², against a bar of 0.45 and 0.54 for predicting no change"}}, "known_limit": "Against measurements of liquid metals on crystals with a gap, this method's works of separation did worse than predicting no change. They are those of ideal, clean faces, and can be many times the measured ones, above all on diamond, SiC and nitrides. Our DFT code often warns that a k-mesh, which is shifted off Γ, lacks the crystal's symmetry. For 107 bulk crystals with that warning, the HSE06 gaps were within 0.1 eV of VASP's. Its effect on the slabs is untested.", "warnings": ["Nothing tests how far the two crystals would react in time, or whether this interface could be grown. Other faces, endings or oxygen contents can give very different values."], "caution": "Some of these results are doubtful; see the notes after them.", "substrate": {"formula": "CaWO4", "space_group": "I4_1/a", "lattice_lengths_A": [5.222, 5.222, 11.258], "face": "(112)", "cells_in_the_ending": 1, "outer_planes_before_relaxing": "O, O₂ at 1.0 Å, Ca₂W₂O at 1.7 Å, O at 2.0 Å", "on_the_relaxed_bare_face": "each element's outermost atom lies at a depth of 0.0 Å for O, 1.7 Å for W and 1.8 Å for Ca", "hse06_gap_eV": 5.58, "r2scan_rvv10_gap_without_spin_orbit_coupling_eV": 4.54, "spin_orbit_coupling_included": true, "bare_ionisation_energy_eV": 8.58, "bare_electron_affinity_eV": 3.0}, "film": {"formula": "CuS", "space_group": "P6_3/mmc", "lattice_lengths_A": [3.755, 3.755, 16.253], "face": "(0001)", "cells_in_the_ending": 1, "outer_planes_before_relaxing": "CuS, Cu at 2.3 Å", "on_the_relaxed_bare_face": "each element's outermost atom lies at a depth of 0.0 Å for S and 0.0 Å for Cu", "note": "The lattice lengths are the unstrained crystal's, and the bare levels the strained film's.", "bare_work_function_eV": 5.66}, "fit": "4 cells of CuS(0001) on 1 of CaWO₄(112), with [1-100] along [11-1], in 49.7 Å² and 120 atoms; the film is strained by +3.5% and −1.7% in the plane and −0.3% along its normal", "values": {"electron_barrier_eV": 1.9, "hole_barrier_eV": 3.68, "work_of_separation_J_per_m2": 0.4, "shortest_distance_across_A": 2.18, "interface_dipole_eV": 0.76}, "standard_errors": {}, "definitions": {"electron_barrier_eV": "The substrate's conduction edge less the Fermi level.", "hole_barrier_eV": "The Fermi level less the substrate's valence edge.", "work_of_separation_J_per_m2": "The energy to part the interface into two relaxed slabs, with the film still strained.", "shortest_distance_across_A": "The shortest distance between an atom of the substrate and one of the film.", "interface_dipole_eV": "How far joining raises the film's levels against the substrate's, from where a common vacuum level puts them."}, "search": ["the learned potential PET-MAD, with D3's dispersion, relaxed 32 placings of 2 pairs of endings, and has a work of separation of 0.43 J/m² for this one", "CaWO₄ ends, before relaxing and in one cell of its face, in O, O₂ at 1.0 Å, Ca₂W₂O at 1.7 Å, O at 2.0 Å", "CuS ends, before relaxing and in one cell of its face, in CuS, Cu at 2.3 Å"], "other_endings": ["in the same DFT with CuS ending in Cu, S at 0.7 Å, S at 2.8 Å, which ranks 0.21 J/m² behind: electron barrier 2.10 eV, hole barrier 3.48 eV, dipole −1.26 eV and work of separation 0.73 J/m², with a bare work function of 3.84 eV for CuS and Cu–O nearest across (its joined cell's furthest atom, of S, moved 1.48 Å; less sure, for a rearranged joined cell)"], "bonding": "shortest distance across 2.18 Å (Cu–O, the film's atom first); contacts within 1.17 times their covalent radii and 0.7 Å of both atoms' shortest: Cu–O 4.0 per nm² at 2.18–2.30 Å", "structure": {"cell_A": [[6.732, 0.0, 0.0], [0.0, 7.385, 0.0], [0.0, 0.0, 48.0]], "symbols": "O O O O Ca Ca W W O O O O O O O O Ca Ca W W O O O O O O O O Ca Ca W W O O O O O O O O Ca Ca W W O O O O O O O O Ca Ca W W O O O O O O O O Ca Ca W W O O O O Cu S S Cu Cu S Cu S S Cu Cu S Cu S S Cu Cu S Cu S S Cu Cu S Cu S S Cu Cu S Cu S S Cu Cu S Cu S S Cu Cu S Cu S S Cu Cu S", "substrate_atoms": 72, "positions_from_the_learned_potential_A": [[0.2, 5.69, 6.99], [3.91, 5.94, 7.91], [1.71, 0.4, 8.12], [4.32, 1.53, 8.3], [6.63, 1.7, 8.86], [3.49, 3.78, 8.82], [0.0, 5.48, 8.67], [3.35, 0.04, 8.69], [5.79, 3.94, 8.86], [1.61, 5.08, 9.38], [6.03, 6.97, 9.48], [2.0, 2.26, 10.05], [3.33, 7.13, 10.48], [5.97, 2.2, 11.03], [3.79, 4.06, 11.12], [6.37, 5.14, 11.56], [2.0, 5.55, 11.78], [5.35, 7.35, 11.8], [2.01, 1.85, 11.79], [5.38, 3.68, 11.84], [1.01, 0.39, 12.04], [3.62, 1.55, 12.51], [1.36, 3.3, 12.62], [4.03, 5.85, 13.15], [5.35, 3.38, 13.59], [1.3, 5.92, 14.12], [5.77, 0.31, 14.23], [1.65, 1.47, 14.64], [4.02, 1.85, 14.92], [0.66, 3.69, 14.92], [4.02, 5.54, 14.92], [0.66, 0.0, 14.92], [3.03, 4.07, 15.19], [5.65, 5.23, 15.61], [3.38, 7.01, 15.71], [6.06, 2.16, 16.24], [0.64, 7.07, 16.68], [3.33, 2.22, 17.21], [1.06, 4.0, 17.31], [3.67, 5.16, 17.73], [6.05, 5.54, 18.0], [2.68, 0.0, 18.0], [6.05, 1.85, 18.0], [2.68, 3.69, 18.0], [5.06, 0.38, 18.28], [0.94, 1.53, 18.7], [5.4, 3.32, 18.8], [1.35, 5.85, 19.33], [2.67, 3.38, 19.77], [5.36, 5.94, 20.32], [3.09, 0.29, 20.42], [5.69, 1.47, 20.87], [1.35, 1.86, 21.07], [4.68, 3.7, 21.07], [1.34, 5.57, 21.09], [4.7, 7.38, 21.13], [0.35, 4.11, 21.43], [2.93, 5.21, 21.81], [0.74, 7.05, 21.89], [3.39, 2.13, 22.41], [4.72, 7.01, 22.89], [0.68, 2.23, 23.35], [5.09, 4.17, 23.42], [0.97, 5.3, 23.97], [3.28, 5.49, 24.18], [0.1, 0.15, 24.14], [3.38, 1.8, 24.17], [6.73, 3.78, 24.02], [2.42, 0.32, 24.55], [5.01, 1.49, 24.78], [2.76, 3.27, 24.99], [6.51, 3.56, 25.72], [4.64, 3.11, 41.01], [0.09, 3.11, 40.84], [0.06, 3.12, 38.65], [5.62, 4.96, 37.98], [4.44, 3.13, 35.68], [5.62, 4.98, 35.67], [5.59, 4.97, 33.35], [0.02, 3.13, 32.67], [0.04, 3.12, 30.58], [4.56, 3.1, 29.95], [5.87, 4.75, 27.29], [4.47, 3.07, 27.76], [4.64, 6.8, 41.01], [0.09, 6.8, 40.84], [0.06, 6.81, 38.65], [5.62, 1.27, 37.98], [4.44, 6.82, 35.68], [5.62, 1.29, 35.67], [5.59, 1.28, 33.35], [0.02, 6.82, 32.67], [0.02, 6.81, 30.57], [4.56, 6.8, 29.77], [5.69, 1.27, 27.41], [4.71, 6.66, 27.46], [1.27, 4.95, 41.01], [3.46, 4.95, 40.84], [3.43, 4.97, 38.65], [2.25, 6.81, 37.98], [1.08, 4.98, 35.68], [2.25, 6.82, 35.67], [2.22, 6.82, 33.35], [3.39, 4.97, 32.67], [3.39, 4.96, 30.58], [1.19, 4.98, 29.87], [2.51, 6.92, 27.5], [1.34, 5.08, 27.65], [1.27, 1.26, 41.01], [3.46, 1.26, 40.84], [3.43, 1.27, 38.65], [2.25, 3.12, 37.98], [1.08, 1.29, 35.68], [2.25, 3.13, 35.67], [2.22, 3.13, 33.35], [3.39, 1.28, 32.67], [3.38, 1.24, 30.57], [1.18, 1.26, 29.83], [2.34, 3.16, 27.21], [1.18, 1.29, 27.56]], "relaxed_positions_A": [[0.2, 5.69, 6.99], [3.91, 5.94, 7.91], [1.71, 0.4, 8.12], [4.32, 1.53, 8.3], [6.63, 1.7, 8.86], [3.49, 3.78, 8.82], [0.0, 5.48, 8.67], [3.35, 0.04, 8.69], [5.79, 3.94, 8.86], [1.61, 5.08, 9.38], [6.03, 6.97, 9.48], [2.0, 2.26, 10.05], [3.33, 7.13, 10.48], [5.97, 2.2, 11.03], [3.79, 4.06, 11.12], [6.37, 5.14, 11.56], [2.0, 5.55, 11.78], [5.35, 7.35, 11.8], [2.01, 1.85, 11.79], [5.38, 3.68, 11.84], [1.01, 0.39, 12.04], [3.62, 1.55, 12.51], [1.36, 3.3, 12.62], [4.03, 5.85, 13.15], [5.35, 3.38, 13.59], [1.3, 5.92, 14.12], [5.77, 0.31, 14.23], [1.65, 1.47, 14.64], [4.02, 1.85, 14.92], [0.66, 3.69, 14.92], [4.02, 5.54, 14.92], [0.66, 0.0, 14.92], [3.03, 4.07, 15.19], [5.65, 5.23, 15.61], [3.38, 7.01, 15.71], [6.06, 2.16, 16.24], [0.64, 7.07, 16.68], [3.33, 2.22, 17.21], [1.06, 4.0, 17.31], [3.67, 5.16, 17.73], [6.05, 5.54, 18.0], [2.68, 0.0, 18.0], [6.05, 1.85, 18.0], [2.68, 3.69, 18.0], [5.06, 0.38, 18.28], [0.94, 1.53, 18.7], [5.4, 3.32, 18.8], [1.35, 5.85, 19.33], [2.67, 3.38, 19.77], [5.37, 5.93, 20.31], [3.09, 0.28, 20.4], [5.7, 1.46, 20.83], [1.36, 1.86, 21.08], [4.7, 3.7, 21.08], [1.34, 5.57, 21.09], [4.71, 7.39, 21.12], [0.36, 4.1, 21.42], [2.95, 5.23, 21.79], [0.72, 7.05, 21.88], [3.41, 2.11, 22.37], [4.73, 7.02, 22.87], [0.71, 2.22, 23.34], [5.1, 4.16, 23.41], [0.99, 5.29, 23.91], [3.29, 5.49, 24.17], [0.12, 0.14, 24.14], [3.4, 1.8, 24.15], [6.75, 3.76, 24.01], [2.44, 0.32, 24.54], [5.03, 1.51, 24.75], [2.78, 3.27, 24.96], [6.56, 3.56, 25.71], [4.66, 3.11, 41.06], [0.11, 3.11, 40.89], [0.08, 3.12, 38.7], [5.64, 4.97, 38.03], [4.46, 3.13, 35.72], [5.64, 4.98, 35.72], [5.61, 4.97, 33.4], [0.04, 3.13, 32.72], [0.02, 3.13, 30.62], [4.55, 3.12, 29.99], [5.86, 4.8, 27.36], [4.49, 3.09, 27.77], [4.66, 6.8, 41.06], [0.11, 6.8, 40.89], [0.08, 6.81, 38.7], [5.64, 1.27, 38.03], [4.46, 6.83, 35.72], [5.64, 1.29, 35.72], [5.61, 1.28, 33.4], [0.04, 6.82, 32.72], [0.02, 6.83, 30.61], [4.56, 6.82, 29.83], [5.75, 1.3, 27.46], [4.72, 6.72, 27.48], [1.29, 4.95, 41.06], [3.47, 4.95, 40.89], [3.44, 4.97, 38.7], [2.27, 6.81, 38.03], [1.09, 4.98, 35.72], [2.27, 6.83, 35.72], [2.24, 6.82, 33.4], [3.41, 4.97, 32.72], [3.39, 4.98, 30.63], [1.19, 4.98, 29.94], [2.52, 6.9, 27.59], [1.32, 5.08, 27.7], [1.29, 1.26, 41.06], [3.47, 1.26, 40.89], [3.44, 1.28, 38.7], [2.27, 3.12, 38.03], [1.09, 1.29, 35.72], [2.27, 3.13, 35.72], [2.24, 3.13, 33.4], [3.41, 1.28, 32.72], [3.38, 1.27, 30.62], [1.18, 1.28, 29.88], [2.35, 3.18, 27.22], [1.23, 1.29, 27.6]], "largest_force_eV_per_A": 0.075}, "notes_on_the_results": {"warnings": ["The comparison with measurements ranked the pairs of endings by their works of separation less the learned potential's costs of cutting their faces, and wasn't repeated with this ranking."]}, "run_times": ["structure search with the learned potential PET-MAD and D3 (120 atoms): 215 s on 16 vCPUs (AMD EPYC).", "r²SCAN+rVV10 potentials and edges of a bulk crystal in our DFT code (12 atoms): 8 s on 16 vCPUs (Intel Xeon).", "HSE06 band edges of a bulk crystal in our DFT code (12 atoms): 14 s on 16 vCPUs (AMD EPYC).", "r²SCAN+rVV10 relaxation of a slab in our DFT code, 5 runs (48 to 120 atoms): 85 to 1,966 s each on 16 vCPUs (Intel Xeon).", "r²SCAN+rVV10 single point of a slab in our DFT code, 5 runs (48 to 120 atoms): 64 to 1,395 s each on 16 vCPUs (Intel Xeon).", "r²SCAN+rVV10 single points of two or three slabs that differ in their far faces, for the ranking, in our DFT code (12 to 24 atoms): 169 s on 16 vCPUs (Intel Xeon).", "HSE06 band edges of CaWO₄, at listed points and over the zone, in our DFT code (12 atoms): 21 s on 16 vCPUs (AMD EPYC)."]}